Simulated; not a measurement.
{"series": "Adsorption of the hydrides of C, N, O and F on diamond(100)-(2×1), with one H on each dimer atom", "what_changes": "the element", "about": "These values are gathered from the members' own records, and the series may have further members that aren't given here. A pair of members is compared in the methods that have both. The methods disagree on it if two put it in opposite orders, each by more than any stated margin, and it's otherwise too close to tell if one is within that margin. Signs are counted likewise. A percentage is null where the mean size is within the margin. Agreement between methods doesn't show that they're right.", "quantities": [{"quantity": "adsorption energy, in eV", "methods_and_checks": ["Plane-wave PAW DFT, with one adsorbate in a periodic slab's cell. A learned potential proposed the poses, r²SCAN+rVV10 relaxed the best, and the other functionals took its lowest structure, which they relaxed again on metals and left as it was elsewhere, so another form may be lower in them. Each value is for the lowest structure found in which the adsorbate stays whole, counted from the clean slab and the free adsorbate, and is negative for binding. A member that reacted in every start, or in effect in its lowest structure, is missing. Reactions weren't searched for and no barrier was calculated, so a member with no remark on a lower product may be only metastable too. Members can also differ in their cell, as each one's coverage shows, and unlike surfaces in their slab's thickness and in how fully they're ended."], "members": [{"member": "CH4", "note": "1.0 per nm²; no bond to the surface; its class is unchecked against measurements", "r²SCAN+rVV10": -0.11, "rev-vdW-DF2": -0.1, "RPBE-D3": -0.12, "HSE06-D3": -0.12, "ωB97M-V": -0.13}, {"member": "NH3", "note": "1.0 per nm²; no bond to the surface; its class is unchecked against measurements", "r²SCAN+rVV10": -0.14, "rev-vdW-DF2": -0.12, "RPBE-D3": -0.15, "HSE06-D3": -0.14, "ωB97M-V": -0.15}, {"member": "H2O", "note": "1.0 per nm²; no bond to the surface; its class is unchecked against measurements", "r²SCAN+rVV10": -0.15, "rev-vdW-DF2": -0.11, "RPBE-D3": -0.15, "HSE06-D3": -0.13, "ωB97M-V": -0.14}, {"member": "HF", "note": "1.0 per nm²; no bond to the surface; its class is unchecked against measurements", "r²SCAN+rVV10": -0.14, "rev-vdW-DF2": -0.09, "RPBE-D3": -0.12, "HSE06-D3": -0.11, "ωB97M-V": -0.11}], "agreement": {"margin": 0.05, "all methods": {"on_each_member's_sign": {"agree": 4, "disagree": 0}, "on_each_pair's_order": {"agree": 0, "disagree": 0, "too_close_to_tell": 6}}, "rev-vdW-DF2 against r²SCAN+rVV10": {"on_each_member's_sign": {"agree": 4, "disagree": 0}, "on_each_pair's_order": {"agree": 0, "disagree": 0, "too_close_to_tell": 6}, "mean_difference": 0.03, "mean_absolute_difference_as_percent_of_the_mean_size": 22.2, "mean_absolute_difference_in_changes_between_members_as_percent_of_their_mean_size": null}, "RPBE-D3 against r²SCAN+rVV10": {"on_each_member's_sign": {"agree": 4, "disagree": 0}, "on_each_pair's_order": {"agree": 0, "disagree": 0, "too_close_to_tell": 6}, "mean_difference": 0.0, "mean_absolute_difference_as_percent_of_the_mean_size": 7.4, "mean_absolute_difference_in_changes_between_members_as_percent_of_their_mean_size": null}, "HSE06-D3 against r²SCAN+rVV10": {"on_each_member's_sign": {"agree": 4, "disagree": 0}, "on_each_pair's_order": {"agree": 0, "disagree": 0, "too_close_to_tell": 6}, "mean_difference": 0.01, "mean_absolute_difference_as_percent_of_the_mean_size": 11.1, "mean_absolute_difference_in_changes_between_members_as_percent_of_their_mean_size": null}, "ωB97M-V against r²SCAN+rVV10": {"on_each_member's_sign": {"agree": 4, "disagree": 0}, "on_each_pair's_order": {"agree": 0, "disagree": 0, "too_close_to_tell": 6}, "mean_difference": 0.0025, "mean_absolute_difference_as_percent_of_the_mean_size": 13.0, "mean_absolute_difference_in_changes_between_members_as_percent_of_their_mean_size": null}}}]}